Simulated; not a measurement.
{"material": "Pnnm FeP₂(101) on Cmc2₁ Cs₂Se₃(010)", "family": "junctions of semiconductors and insulators", "design": {"substrate": "Cs2Se3", "film": "FeP2", "fit": 1}, "method": "One abrupt interface between two stoichiometric slabs in vacuum, at 0 K, with the film strained to the substrate. Indices are on the axes of each space group's standard setting. Each crystal was relaxed beforehand in r²SCAN+rVV10 in VASP. The learned potential PET-MAD ranked its faces and endings, and with D3 chose the arrangement, and but for magnetic metals and some other magnets set the film's thinning and inner displacements and each slab's far face, which DFT holds as they are. r²SCAN+rVV10 in our DFT code (PAW, 480 eV, dipole correction) relaxed up to 6 Å on each side of the interface, and the same atoms of each slab alone, for up to three pairs of endings. The values are those of the pair with the highest work of separation less the cost of its two cuts, which is the potential's less what the bare slabs gain in DFT. Band edges are those of the unstrained bulk crystals in HSE06, plus any spin–orbit shift from r²SCAN in VASP, lined up by the atoms' potentials in each slab's middle, and followed to the interface along any field there.", "check_against_measurements": {"summary": "The valence offsets were compared with published measurements on 103 pairs, whatever face was measured, and the conduction offsets on 40, many of them derived from measured gaps. They were 0.91 and 0.93 eV off (root mean square). Half of the valence offsets were within 0.38 eV, but 19 missed by over 1 eV, and the worst by 3.9 eV. Sorted afterwards, those with a face that is said to be made neutral by a partly filled plane, or with a warning of a field, did no better than predicting no change, and those with a gap of over 6 eV were about 1.2 eV off. The work and the dipole are unchecked. About a fifth of the library was added after this comparison: most of its magnets, ordered alloys and semimetals, every crystal of over 24 atoms, and those with Pr, Nd or a noble gas.", "properties": {"valence offset": {"bar": "missed, with a mean error in a change of 0.92 eV, against a bar of 0.35 and 1.76 for predicting no change", "least_change_taken_as_resolved": "0.95 eV"}, "conduction offset": {"bar": "missed, with a mean error in a change of 0.70 eV, against a bar of 0.35 and 1.42 for predicting no change", "least_change_taken_as_resolved": "0.95 eV"}}}, "warnings": ["Nothing tests how far the two crystals would react in time, or whether this interface could be grown. Other faces, endings or oxygen contents can give very different values."], "caution": "Some of these results are doubtful; see the notes after them.", "substrate": {"formula": "Cs2Se3", "space_group": "Cmc2_1", "lattice_lengths_A": [7.955, 11.486, 8.168], "face": "(010)", "cells_in_the_ending": 1, "outer_planes_before_relaxing": "Cs₂, Se₂ at 1.1 Å, Se at 1.6 Å, Se at 2.4 Å", "on_the_relaxed_bare_face": "each element's outermost atom lies at a depth of 0.0 Å for Cs and 0.9 Å for Se", "hse06_gap_eV": 1.64, "r2scan_rvv10_gap_without_spin_orbit_coupling_eV": 1.02, "spin_orbit_coupling_included": true, "bare_ionisation_energy_eV": 3.48, "bare_electron_affinity_eV": 1.84}, "film": {"formula": "FeP2", "space_group": "Pnnm", "lattice_lengths_A": [4.918, 5.621, 2.711], "face": "(101)", "cells_in_the_ending": 1, "outer_planes_before_relaxing": "P₂, Fe₂ at 0.4 Å, P₂ at 0.8 Å, P₂ at 2.4 Å", "on_the_relaxed_bare_face": "each element's outermost atom lies at a depth of 0.0 Å for P and 0.3 Å for Fe", "note": "The lattice lengths are the unstrained crystal's, and the bare levels the strained film's.", "hse06_gap_eV": 1.61, "r2scan_rvv10_gap_without_spin_orbit_coupling_eV": 0.68, "spin_orbit_coupling_included": false, "bare_ionisation_energy_eV": 5.81, "bare_electron_affinity_eV": 4.19}, "fit": "2 cells of FeP₂(101) on 1 of Cs₂Se₃(010), with [1-1-1] along [100], in 65.0 Å² and 160 atoms; the film is strained by +2.8% and +0.1% in the plane and −0.3% along its normal", "values": {"valence_offset_eV": 0.65, "conduction_offset_eV": 0.63, "work_of_separation_J_per_m2": 0.75, "shortest_distance_across_A": 2.48, "interface_dipole_eV": 2.98, "alignment": "staggered (type II), with the lower conduction edge in Cs₂Se₃ and the higher valence edge in FeP₂"}, "standard_errors": {}, "definitions": {"valence_offset_eV": "The film's valence edge less the substrate's.", "conduction_offset_eV": "The film's conduction edge less the substrate's.", "work_of_separation_J_per_m2": "The energy to part the interface into two relaxed slabs, with the film still strained.", "shortest_distance_across_A": "The shortest distance between an atom of the substrate and one of the film.", "interface_dipole_eV": "How far joining raises the film's levels against the substrate's, from where a common vacuum level puts them."}, "search": ["the learned potential PET-MAD, with D3's dispersion, relaxed 32 placings, and has a work of separation of 0.76 J/m² for this one", "Cs₂Se₃ ends, before relaxing and in one cell of its face, in Cs₂, Se₂ at 1.1 Å, Se at 1.6 Å, Se at 2.4 Å", "FeP₂ ends, before relaxing and in one cell of its face, in P₂, Fe₂ at 0.4 Å, P₂ at 0.8 Å, P₂ at 2.4 Å"], "other_endings": [], "bonding": "shortest distance across 2.48 Å (Fe–Se, the film's atom first); contacts within 1.17 times their covalent radii and 0.7 Å of both atoms' shortest: Fe–Se 3.1 per nm² at 2.48–2.51 Å, P–Cs 9.2 per nm² at 3.42–3.72 Å, Fe–Cs 3.1 per nm² at 3.42–3.58 Å", "structure": {"cell_A": [[7.955, 0.0, 0.0], [0.0, 8.168, 0.0], [0.0, 0.0, 60.48]], "symbols": "Cs Cs Se Se Se Se Se Se Cs Cs Cs Cs Se Se Se Se Se Se Cs Cs Cs Cs Se Se Se Se Se Se Cs Cs Cs Cs Se Se Se Se Se Se Cs Cs P P Fe Fe P P P P Fe Fe P P P P Fe Fe P P P P Fe Fe P P P P Fe Fe P P P P Fe Fe P P P P Fe Fe P P P P Fe Fe P P P P Fe Fe P P P P Fe Fe P P P P Fe Fe P P P P Fe Fe P P P P Fe Fe P P P P Fe Fe P P P P Fe Fe P P P P Fe Fe P P P P Fe Fe P P P P Fe Fe P P P P Fe Fe P P P P Fe Fe P P", "substrate_atoms": 40, "positions_from_the_learned_potential_A": [[7.95, 8.02, 7.6], [3.97, 2.5, 7.68], [2.09, 5.37, 8.53], [5.86, 5.36, 8.54], [3.98, 6.75, 8.97], [7.95, 2.67, 9.88], [1.9, 1.3, 10.37], [6.05, 1.3, 10.36], [0.0, 6.38, 11.28], [3.97, 4.15, 11.48], [3.98, 0.03, 13.21], [0.0, 2.3, 13.45], [6.08, 5.37, 14.26], [1.88, 5.37, 14.26], [7.96, 6.75, 14.79], [3.98, 2.66, 15.65], [5.85, 1.29, 16.18], [2.1, 1.29, 16.18], [3.98, 6.39, 16.99], [0.0, 4.11, 17.23], [0.0, 0.03, 18.95], [3.98, 2.3, 19.19], [2.1, 5.37, 20.0], [5.85, 5.37, 20.0], [3.98, 6.75, 20.53], [7.96, 2.66, 21.39], [1.88, 1.29, 21.92], [6.08, 1.29, 21.92], [0.0, 6.39, 22.73], [3.98, 4.11, 22.98], [4.11, 0.05, 24.76], [0.17, 2.14, 24.98], [6.02, 5.16, 25.56], [1.85, 5.5, 25.66], [7.77, 6.6, 26.29], [3.35, 1.94, 28.13], [5.41, 0.98, 29.0], [1.55, 0.6, 28.94], [4.05, 5.95, 28.37], [0.04, 3.88, 28.49], [4.1, 7.18, 52.87], [6.97, 6.05, 52.88], [4.92, 1.03, 52.54], [4.99, 5.2, 52.54], [5.87, 3.12, 52.4], [2.97, 4.19, 52.41], [4.93, 6.21, 50.65], [7.89, 5.17, 50.65], [1.92, 4.18, 50.26], [5.88, 4.17, 50.26], [2.82, 6.23, 49.88], [3.89, 3.22, 49.88], [5.83, 5.26, 48.33], [4.8, 0.14, 48.33], [2.8, 3.23, 47.93], [6.78, 3.24, 47.93], [3.75, 5.29, 47.52], [4.79, 2.25, 47.52], [6.76, 4.31, 45.96], [5.72, 7.35, 45.96], [3.73, 2.28, 45.56], [3.73, 6.37, 45.56], [4.68, 4.34, 45.15], [5.71, 1.3, 45.16], [7.69, 3.36, 43.6], [6.65, 6.4, 43.59], [4.65, 1.33, 43.19], [4.66, 5.42, 43.19], [5.6, 3.38, 42.79], [2.66, 4.43, 42.79], [4.64, 6.49, 41.23], [7.58, 5.45, 41.23], [1.6, 4.46, 40.83], [5.58, 4.47, 40.82], [6.53, 2.43, 40.42], [3.59, 3.48, 40.42], [5.56, 5.54, 38.86], [0.55, 4.5, 38.86], [2.53, 3.51, 38.46], [6.51, 3.52, 38.46], [3.48, 5.56, 38.05], [4.52, 2.53, 38.05], [6.49, 4.59, 36.49], [5.45, 7.63, 36.49], [3.46, 2.56, 36.09], [3.46, 6.65, 36.09], [4.39, 4.63, 35.71], [5.43, 1.58, 35.69], [7.4, 3.67, 34.16], [6.34, 6.68, 34.15], [4.34, 1.62, 33.74], [4.34, 5.73, 33.76], [5.29, 3.69, 33.4], [2.34, 4.72, 33.39], [4.36, 6.77, 31.69], [7.24, 5.69, 31.62], [5.26, 0.72, 31.39], [5.22, 4.7, 31.5], [6.12, 2.76, 31.22], [3.25, 3.83, 31.13], [0.12, 3.1, 52.87], [2.99, 1.96, 52.88], [0.95, 5.11, 52.54], [1.01, 1.11, 52.54], [1.89, 7.2, 52.4], [6.95, 0.1, 52.41], [0.95, 2.12, 50.65], [3.91, 1.09, 50.65], [5.89, 0.1, 50.26], [1.9, 0.09, 50.26], [6.8, 2.15, 49.88], [7.87, 7.3, 49.88], [1.86, 1.18, 48.33], [0.82, 4.22, 48.33], [6.78, 7.32, 47.93], [2.8, 7.32, 47.93], [7.73, 1.2, 47.52], [0.81, 6.34, 47.52], [2.78, 0.23, 45.96], [1.74, 3.27, 45.96], [7.71, 6.37, 45.56], [7.71, 2.29, 45.56], [0.7, 0.25, 45.15], [1.74, 5.38, 45.16], [3.71, 7.44, 43.6], [2.67, 2.32, 43.59], [0.68, 5.42, 43.19], [0.68, 1.33, 43.19], [1.63, 7.47, 42.79], [6.64, 0.35, 42.79], [0.66, 2.41, 41.23], [3.6, 1.37, 41.23], [5.58, 0.38, 40.83], [1.61, 0.38, 40.82], [2.55, 6.52, 40.42], [7.57, 7.56, 40.42], [1.58, 1.46, 38.86], [4.52, 0.42, 38.86], [6.51, 7.6, 38.46], [2.53, 7.6, 38.46], [7.46, 1.48, 38.05], [0.54, 6.61, 38.05], [2.51, 0.51, 36.49], [1.47, 3.55, 36.49], [7.43, 6.64, 36.09], [7.44, 2.56, 36.09], [0.42, 0.54, 35.7], [1.45, 5.67, 35.69], [3.42, 7.75, 34.15], [2.37, 2.59, 34.14], [0.35, 5.72, 33.76], [0.37, 1.63, 33.73], [1.31, 7.78, 33.35], [6.33, 0.62, 33.34], [0.39, 2.71, 31.7], [3.27, 1.65, 31.69], [1.32, 4.79, 31.51], [1.26, 0.65, 31.37], [2.15, 6.76, 31.25], [7.23, 7.89, 31.15]], "relaxed_positions_A": [[7.95, 8.02, 7.6], [3.97, 2.5, 7.68], [2.09, 5.37, 8.53], [5.86, 5.36, 8.54], [3.98, 6.75, 8.97], [7.95, 2.67, 9.88], [1.9, 1.3, 10.37], [6.05, 1.3, 10.36], [0.0, 6.38, 11.28], [3.97, 4.15, 11.48], [3.98, 0.03, 13.21], [0.0, 2.3, 13.45], [6.08, 5.37, 14.26], [1.88, 5.37, 14.26], [7.96, 6.75, 14.79], [3.98, 2.66, 15.65], [5.85, 1.29, 16.18], [2.1, 1.29, 16.18], [3.98, 6.39, 16.99], [0.0, 4.11, 17.23], [0.0, 0.03, 18.95], [3.98, 2.3, 19.19], [2.1, 5.37, 20.0], [5.85, 5.37, 20.0], [3.98, 6.75, 20.53], [7.96, 2.66, 21.39], [1.88, 1.29, 21.92], [6.08, 1.29, 21.92], [0.0, 6.39, 22.73], [3.98, 4.11, 22.98], [4.13, 0.08, 24.95], [0.14, 2.11, 25.02], [6.06, 5.2, 25.48], [1.85, 5.46, 25.55], [7.83, 6.57, 26.28], [3.28, 1.89, 28.1], [5.34, 0.88, 28.86], [1.48, 0.54, 28.93], [4.01, 5.81, 28.34], [0.07, 3.88, 28.47], [4.08, 7.24, 52.91], [6.94, 6.11, 52.93], [4.9, 1.08, 52.59], [4.97, 5.26, 52.59], [5.84, 3.17, 52.45], [2.95, 4.25, 52.45], [4.91, 6.27, 50.7], [7.86, 5.23, 50.7], [1.89, 4.24, 50.31], [5.86, 4.23, 50.31], [2.8, 6.29, 49.92], [3.86, 3.27, 49.93], [5.81, 5.32, 48.38], [4.77, 0.2, 48.38], [2.78, 3.29, 47.97], [6.76, 3.29, 47.97], [3.73, 5.34, 47.57], [4.76, 2.31, 47.57], [6.74, 4.37, 46.01], [5.7, 7.41, 46.01], [3.7, 2.34, 45.61], [3.71, 6.43, 45.61], [4.65, 4.39, 45.2], [5.69, 1.36, 45.2], [7.66, 3.42, 43.64], [6.62, 6.46, 43.64], [4.63, 1.39, 43.24], [4.63, 5.48, 43.24], [5.58, 3.44, 42.83], [2.64, 4.49, 42.83], [4.61, 6.55, 41.27], [7.55, 5.51, 41.27], [1.58, 4.52, 40.87], [5.56, 4.52, 40.87], [6.51, 2.49, 40.46], [3.57, 3.54, 40.47], [5.54, 5.6, 38.91], [0.52, 4.56, 38.91], [2.51, 3.57, 38.5], [6.49, 3.57, 38.5], [3.46, 5.62, 38.1], [4.49, 2.59, 38.1], [6.47, 4.65, 36.54], [5.43, 7.69, 36.54], [3.43, 2.62, 36.14], [3.44, 6.71, 36.14], [4.38, 4.67, 35.73], [5.41, 1.64, 35.74], [7.39, 3.7, 34.17], [6.34, 6.7, 34.17], [4.35, 1.64, 33.75], [4.35, 5.76, 33.78], [5.29, 3.68, 33.4], [2.37, 4.76, 33.41], [4.42, 6.74, 31.63], [7.29, 5.66, 31.65], [5.32, 0.71, 31.36], [5.25, 4.67, 31.5], [6.17, 2.77, 31.13], [3.28, 3.81, 31.13], [0.1, 3.15, 52.91], [2.96, 2.02, 52.93], [0.92, 5.17, 52.59], [0.99, 1.17, 52.59], [1.87, 7.26, 52.45], [6.92, 0.16, 52.45], [0.93, 2.18, 50.7], [3.89, 1.15, 50.7], [5.87, 0.16, 50.31], [1.88, 0.14, 50.31], [6.78, 2.2, 49.92], [7.84, 7.36, 49.93], [1.83, 1.24, 48.38], [0.79, 4.28, 48.38], [6.76, 7.38, 47.97], [2.78, 7.38, 47.97], [7.7, 1.26, 47.57], [0.79, 6.39, 47.57], [2.76, 0.29, 46.01], [1.72, 3.33, 46.01], [7.68, 6.42, 45.61], [7.68, 2.34, 45.61], [0.68, 0.31, 45.2], [1.71, 5.44, 45.2], [3.69, 7.5, 43.64], [2.65, 2.38, 43.64], [0.65, 5.47, 43.24], [0.66, 1.39, 43.24], [1.6, 7.53, 42.83], [6.62, 0.41, 42.83], [0.63, 2.47, 41.27], [3.57, 1.42, 41.27], [5.56, 0.44, 40.87], [1.58, 0.44, 40.87], [2.53, 6.57, 40.46], [7.54, 7.62, 40.47], [1.56, 1.51, 38.91], [4.5, 0.47, 38.91], [6.48, 7.65, 38.5], [2.51, 7.66, 38.5], [7.43, 1.54, 38.1], [0.52, 6.67, 38.1], [2.49, 0.56, 36.54], [1.45, 3.61, 36.54], [7.41, 6.7, 36.14], [7.41, 2.62, 36.14], [0.39, 0.59, 35.73], [1.43, 5.72, 35.73], [3.43, 7.77, 34.16], [2.37, 2.63, 34.17], [0.35, 5.74, 33.78], [0.37, 1.66, 33.74], [1.32, 7.77, 33.4], [6.33, 0.67, 33.39], [0.41, 2.7, 31.68], [3.3, 1.61, 31.71], [1.39, 4.78, 31.5], [1.28, 0.61, 31.4], [2.19, 6.73, 31.25], [7.26, 7.91, 31.26]], "largest_force_eV_per_A": 0.063}, "notes_on_the_results": {"warnings": ["Alone, the slab of FeP₂ has states deep in its gap, as a face that isn't fully reconstructed does. Its bare levels, the dipole and the work may therefore be far from a real surface's, and so may the line-up where the crystals hardly bond.", "The joined cell has rearranged, moving an atom of Se in Cs₂Se₃ by 1.6 Å, and another search could end elsewhere."]}, "run_times": ["structure search with the learned potential PET-MAD and D3 (160 atoms): 325 s on 16 vCPUs (AMD EPYC).", "r²SCAN+rVV10 potentials and edges of a bulk crystal in our DFT code, 2 runs (6 to 10 atoms): 7 to 11 s each on 16 vCPUs (AMD EPYC, Intel Xeon).", "HSE06 band edges of a bulk crystal in our DFT code, 2 runs (6 to 10 atoms): 6 to 37 s each on 16 vCPUs (AMD EPYC, Intel Xeon).", "r²SCAN+rVV10 relaxation of a slab in our DFT code, 3 runs (40 to 160 atoms): 49 to 517 s each on 16 vCPUs (AMD EPYC, Intel Xeon).", "r²SCAN+rVV10 single point of a slab in our DFT code, 3 runs (40 to 160 atoms): 93 to 602 s each on 16 vCPUs (AMD EPYC, Intel Xeon)."]}